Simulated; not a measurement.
{"formula": "Ba2Mg3Cd", "space_group": "P6_3/mmc", "property": "plasma frequency and Fermi velocity", "method": {"name": "r²SCAN", "program": "The DFT code and BoltzTraP2 26.3.1", "known_error": "In our tests on 28 metals, its plasma frequencies missed the measured ones by 13% in the median and were mostly too high, most of all in the magnets Fe and FeSn, at 1.7 and 2.6 times the measured."}, "notes": ["BoltzTraP2 interpolated the bands from 308 irreducible k-points. The sums over the Fermi surface are at 300 K, without spin–orbit coupling. The plasma frequency is Drude's, unscreened. All electrons are taken to have one mean free path λ, which isn't calculated. Correlations that make electrons heavier are left out."], "caution": "The crystal's structure or ground state is in some doubt; see the notes after the results.", "structure": {"cell": {"a": 6.61, "c": 10.232}, "sites": [["Ba", "4f", "1/3", "2/3", 0.0521], ["Mg", "6h", 0.8431, 0.6862, 0.25], ["Cd", "2a", 0, 0, 0]], "relaxed_in": "r²SCAN", "starting_structure": "a guess, made by putting other elements into another crystal's structure, and relaxing or resizing it with learned potentials"}, "values": {"plasma_frequency_eV": 2.86, "rms_fermi_velocity_1e5_m_per_s": 3.52, "resistivity_times_mean_free_path_1e-16_ohm_m2": 23.8, "lowest_plasma_frequency_eV": 2.16, "highest_plasma_frequency_eV": 3.16, "resistivity_times_mean_free_path_along_best_axis_1e-16_ohm_m2": 19.8, "resistivity_times_mean_free_path_along_worst_axis_1e-16_ohm_m2": 40.6}, "ground_state": {"method": "r²SCAN", "program": "dft", "energy_above_hull_meV_per_atom": 0, "magnetic_order": "none"}, "notes_on_the_results": {"notes": ["The plasma frequency is 3.16 eV in the ab plane and 2.16 along c, with a root mean square of 2.86. On their own k-mesh, these sums have 0.82 states per eV and atom at the Fermi level.", "The resistivity times λ is 19.8 × 10⁻¹⁶ Ω m² in the ab plane and 40.6 along c, with a harmonic mean of 23.8.", "The remaining notes are on the crystal's structure and ground state.", "Learned potentials relaxed some other structures of this formula and put them higher, and DFT didn't calculate them, so one may still be lower."]}, "run_times": {"this_property": ["r²SCAN single point with band energies (12 atoms, 144 k-points, bands at 24 k-points): 21 s on 4 vCPUs (Intel Xeon).", "r²SCAN single point with band energies, 6 runs (12 atoms, 144 k-points): from 11 s (bands at 120 k-points) to 32 s (bands at 320 k-points) on 16 vCPUs (Intel Xeon), summing to 2.4 min.", "BoltzTraP2, band interpolation and Boltzmann transport, 4 runs (12 atoms, 8 bands): from 2 s (24 irreducible k-points) to 3 s (308 irreducible k-points) on 4 vCPUs (AMD EPYC), summing to 11 s.", "Together these used 41 vCPU-minutes."]}}